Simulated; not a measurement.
{"series": "Selective deposition: TiBr₄ [titanium tetrabromide] on a layer of aniline on each surface", "what_changes": "the surface", "about": "These values are gathered from the members' own records, and the series may have further members that aren't given here. A pair of members is compared in the methods that have both. The methods disagree on it if two put it in opposite orders, each by more than any stated margin, and it's otherwise too close to tell if one is within that margin. Signs are counted likewise. A percentage is null where the mean size is within the margin. Agreement between methods doesn't show that they're right.", "quantities": [{"quantity": "the whole precursor's adsorption energy on the full layer, in eV", "methods_and_checks": ["Plane-wave PAW DFT on slabs in the DFT code. Learned potentials proposed the structures, r²SCAN+rVV10 converged them, and any other method is a single point on those. Energies have no zero-point terms. Each member has the fastest of its searched reactions, by transition-state theory at 250 °C and 10 Pa, so the sort can change along the series. A product can fall back until its by-product leaves, or until a further step uses it up, which is assumed to take a second. An H atom that splits off an arriving molecule on a metal is assumed not to return. The layer is one packing in a small periodic cell, on an ideal slab, and a missing molecule repeats in every cell. A real layer has a range of gaps, and boundaries and dirt, and can spread aside to make room. A co-reactant can also change it, as by hydrolysing a silane's remaining ligands. So these numbers don't say whether a real film grows. No barrier in a layer has been checked against a measurement. Forty cases on layers were searched again, from another seed and with twice the effort. In r²SCAN+rVV10, 76 bound states moved by 0.06 eV on average (5% of the binding), and three were lower by 0.2 to 0.9 eV. 126 reactions' tops moved by 0.15 eV (13% of their mean distance from the gas's level): 12 were lower by 0.2 to 1.3 eV, and 14 higher by 0.2 to 1.0. So the fastest rate at 250 °C moved over a hundredfold on 17 of 75 faces. Both searches share their potentials and their rules for sites, and can miss the same path. These are calculated steps on ideal slabs, and no forecast of whether or where a film grows, even where the methods agree. A rule that we built on such steps called 22 of 50 published cases of selective deposition rightly (44%), where always saying “no selectivity” gets 25."], "members": [{"member": "bare Ru(0001)", "r²SCAN+rVV10": -1.58, "rev-vdW-DF2": -1.29, "optB88-vdW": -1.42}, {"member": "bare TiN(100)", "r²SCAN+rVV10": -0.47, "rev-vdW-DF2": -0.4, "optB88-vdW": -0.57}]}, {"quantity": "the energy of the fastest reaction's top on the full layer, from the reactants, in eV"}, {"quantity": "the whole precursor's adsorption energy on the layer with one molecule missing, in eV", "methods_and_checks": ["Plane-wave PAW DFT on slabs in the DFT code. Learned potentials proposed the structures, r²SCAN+rVV10 converged them, and any other method is a single point on those. Energies have no zero-point terms. Each member has the fastest of its searched reactions, by transition-state theory at 250 °C and 10 Pa, so the sort can change along the series. A product can fall back until its by-product leaves, or until a further step uses it up, which is assumed to take a second. An H atom that splits off an arriving molecule on a metal is assumed not to return. The layer is one packing in a small periodic cell, on an ideal slab, and a missing molecule repeats in every cell. A real layer has a range of gaps, and boundaries and dirt, and can spread aside to make room. A co-reactant can also change it, as by hydrolysing a silane's remaining ligands. So these numbers don't say whether a real film grows. No barrier in a layer has been checked against a measurement. Forty cases on layers were searched again, from another seed and with twice the effort. In r²SCAN+rVV10, 76 bound states moved by 0.06 eV on average (5% of the binding), and three were lower by 0.2 to 0.9 eV. 126 reactions' tops moved by 0.15 eV (13% of their mean distance from the gas's level): 12 were lower by 0.2 to 1.3 eV, and 14 higher by 0.2 to 1.0. So the fastest rate at 250 °C moved over a hundredfold on 17 of 75 faces. Both searches share their potentials and their rules for sites, and can miss the same path. These are calculated steps on ideal slabs, and no forecast of whether or where a film grows, even where the methods agree. A rule that we built on such steps called 22 of 50 published cases of selective deposition rightly (44%), where always saying “no selectivity” gets 25."], "members": [{"member": "bare Ru(0001)", "note": "The full layer's own pose binds less well without the missing molecule.", "r²SCAN+rVV10": -1.4, "rev-vdW-DF2": -1.14, "optB88-vdW": -1.26}, {"member": "bare TiN(100)", "r²SCAN+rVV10": -0.66, "rev-vdW-DF2": -0.54, "optB88-vdW": -0.76}]}, {"quantity": "the energy of the fastest reaction's top on the layer with one molecule missing, from the reactants, in eV"}]}